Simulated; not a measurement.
{"material": "C2/c Ta₂O₅(110) on I-42d AgGaSe₂(101)", "family": "junctions of semiconductors and insulators", "design": {"substrate": "AgGaSe2", "film": "Ta2O5", "fit": 1}, "method": "One abrupt interface between two stoichiometric slabs in vacuum, at 0 K, with the film strained to the substrate. Indices are on the axes of each space group's standard setting. Each crystal was relaxed beforehand in r²SCAN+rVV10 in VASP. The learned potential PET-MAD ranked its faces and endings, and with D3 chose the arrangement, and but for magnetic metals and some other magnets set the film's thinning and inner displacements and each slab's far face, which DFT holds as they are. r²SCAN+rVV10 in our DFT code (PAW, 480 eV, dipole correction) relaxed up to 6 Å on each side of the interface, and the same atoms of each slab alone, for up to three pairs of endings. The values are those of the pair with the highest work of separation less the cost of its two cuts, which is the potential's less what the bare slabs gain in DFT. Band edges are those of the unstrained bulk crystals in HSE06, plus any spin–orbit shift from r²SCAN in VASP, lined up by the atoms' potentials in each slab's middle, and followed to the interface along any field there.", "check_against_measurements": {"summary": "The valence offsets were compared with published measurements on 103 pairs, whatever face was measured, and the conduction offsets on 40, many of them derived from measured gaps. They were 0.91 and 0.93 eV off (root mean square). Half of the valence offsets were within 0.38 eV, but 19 missed by over 1 eV, and the worst by 3.9 eV. Sorted afterwards, those with a face that is said to be made neutral by a partly filled plane, or with a warning of a field, did no better than predicting no change, and those with a gap of over 6 eV were about 1.2 eV off. The work and the dipole are unchecked. About a fifth of the library was added after this comparison: most of its magnets, ordered alloys and semimetals, every crystal of over 24 atoms, and those with Pr, Nd or a noble gas.", "properties": {"valence offset": {"bar": "missed, with a mean error in a change of 0.92 eV, against a bar of 0.35 and 1.76 for predicting no change", "least_change_taken_as_resolved": "0.95 eV"}, "conduction offset": {"bar": "missed, with a mean error in a change of 0.70 eV, against a bar of 0.35 and 1.42 for predicting no change", "least_change_taken_as_resolved": "0.95 eV"}}}, "known_limit": "Our DFT code often warns that a k-mesh, which is shifted off Γ, lacks the crystal's symmetry. For 107 bulk crystals with that warning, the HSE06 gaps were within 0.1 eV of VASP's. Its effect on the slabs is untested.", "warnings": ["This is the B form of Ta₂O₅, which is made under pressure, and not the form of usual films.", "Nothing tests how far the two crystals would react in time, or whether this interface could be grown. Other faces, endings or oxygen contents can give very different values."], "caution": "Some of these results are doubtful; see the notes after them.", "substrate": {"formula": "AgGaSe2", "space_group": "I-42d", "lattice_lengths_A": [5.982, 5.982, 10.955], "face": "(101)", "cells_in_the_ending": 1, "outer_planes_before_relaxing": "Se, Ga at 0.5 Å, Se at 1.2 Å, Ga at 1.8 Å", "on_the_relaxed_bare_face": "each element's outermost atom lies at a depth of 0.0 Å for Se, 1.1 Å for Ga and 3.0 Å for Ag", "hse06_gap_eV": 1.39, "r2scan_rvv10_gap_without_spin_orbit_coupling_eV": 0.83, "spin_orbit_coupling_included": true, "bare_ionisation_energy_eV": 5.99, "bare_electron_affinity_eV": 4.6}, "film": {"formula": "Ta2O5", "space_group": "C2/c", "lattice_lengths_A": [12.798, 4.838, 5.511], "face": "(110)", "cells_in_the_ending": 1, "outer_planes_before_relaxing": "TaO₂, O₂ at 1.0 Å, TaO at 1.4 Å, TaO at 2.2 Å", "on_the_relaxed_bare_face": "each element's outermost atom lies at a depth of 0.0 Å for O and 0.6 Å for Ta", "note": "The lattice lengths are the unstrained crystal's, and the bare levels the strained film's.", "hse06_gap_eV": 4.69, "r2scan_rvv10_gap_without_spin_orbit_coupling_eV": 3.68, "spin_orbit_coupling_included": true, "bare_ionisation_energy_eV": 7.5, "bare_electron_affinity_eV": 2.81}, "fit": "2 cells of Ta₂O₅(110) on 2 of AgGaSe₂(101), with [1-10] along [11-1], in 74.7 Å² and 192 atoms; the film is strained by +4.9% and −2.9% in the plane and +0.2% along its normal", "values": {"valence_offset_eV": -2.6, "conduction_offset_eV": 0.7, "work_of_separation_J_per_m2": 0.73, "shortest_distance_across_A": 1.87, "interface_dipole_eV": -1.09, "alignment": "straddling (type I), with the lower conduction edge in AgGaSe₂ and the higher valence edge in AgGaSe₂"}, "standard_errors": {}, "definitions": {"valence_offset_eV": "The film's valence edge less the substrate's.", "conduction_offset_eV": "The film's conduction edge less the substrate's.", "work_of_separation_J_per_m2": "The energy to part the interface into two relaxed slabs, with the film still strained.", "shortest_distance_across_A": "The shortest distance between an atom of the substrate and one of the film.", "interface_dipole_eV": "How far joining raises the film's levels against the substrate's, from where a common vacuum level puts them."}, "search": ["the learned potential PET-MAD, with D3's dispersion, relaxed 32 placings of 2 pairs of endings, and has a work of separation of 0.73 J/m² for this one", "AgGaSe₂ ends, before relaxing and in one cell of its face, in Se, Ga at 0.5 Å, Se at 1.2 Å, Ga at 1.8 Å", "Ta₂O₅ ends, before relaxing and in one cell of its face, in TaO₂, O₂ at 1.0 Å, TaO at 1.4 Å, TaO at 2.2 Å"], "other_endings": ["in the same DFT with AgGaSe₂ ending in Ag, Se at 0.7 Å, Ag at 1.3 Å, Se at 2.1 Å, which ranks 0.15 J/m² behind: valence offset −2.03 eV, conduction offset +1.26 eV, dipole −0.30 eV and work of separation 0.58 J/m², with a bare ionisation energy of 5.77 eV for AgGaSe₂ and O–Ag nearest across (its joined cell's furthest atom, of Ag, moved 2.85 Å; less sure, for a rearranged joined cell)"], "bonding": "shortest distance across 1.87 Å (O–Ga, the film's atom first); contacts within 1.17 times their covalent radii and 0.7 Å of both atoms' shortest: O–Ga 1.3 per nm² at 1.87 Å, Ta–Se 2.7 per nm² at 2.79–3.27 Å", "structure": {"cell_A": [[-2.991, 6.241, 0.0], [-8.972, -6.241, 0.0], [0.0, 0.0, 57.6]], "symbols": "Ag Se Ag Se Ga Se Ga Se Ag Se Ag Se Ga Se Ga Se Ag Se Ag Se Ga Se Ga Se Ag Se Ag Se Ga Se Ga Se Ag Se Ag Se Ga Se Ga Se Ag Se Ag Se Ga Se Ga Se Ag Se Ag Se Ga Se Ga Se Ag Se Ag Se Ga Se Ga Se Ag Se Ag Se Ga Se Ga Se Ag Se Ag Se Ga Se Ga Se O Ta O O O Ta O O Ta O O O Ta O O Ta O O O Ta O O Ta O O O Ta O O Ta O O O Ta O O Ta O O O Ta O O Ta O O O Ta O O Ta O O O Ta O O Ta O O O Ta O O Ta O O O Ta O O Ta O O O Ta O O Ta O O O Ta O O Ta O O O Ta O O Ta O O O Ta O O Ta O O O Ta O O Ta O O O Ta O", "substrate_atoms": 80, "positions_from_the_learned_potential_A": [[-3.18, 4.95, 7.39], [-2.1, 0.16, 6.85], [-9.28, -4.78, 8.18], [-10.33, -2.36, 8.67], [-8.89, -0.39, 9.01], [-4.27, 1.49, 9.78], [-2.99, 3.44, 10.42], [-7.48, -0.98, 10.91], [-8.97, -5.23, 11.73], [-1.68, 2.93, 12.39], [-8.97, -1.39, 13.04], [-4.49, 0.62, 13.86], [-2.99, 2.45, 14.35], [-7.29, -1.87, 15.01], [-8.97, -6.2, 15.67], [-1.5, 1.88, 16.16], [-8.97, -2.36, 16.98], [-10.65, -0.44, 17.64], [-2.99, 1.48, 18.29], [-7.48, -2.76, 19.11], [-2.99, 5.32, 19.6], [-1.31, 0.99, 20.26], [-8.97, -3.33, 20.92], [-10.47, -1.5, 21.41], [-2.99, 0.51, 22.23], [-4.67, 2.43, 22.89], [-2.99, 4.34, 23.54], [-1.5, 0.11, 24.36], [-8.97, -4.3, 24.85], [-10.28, -2.38, 25.51], [-8.97, -0.46, 26.17], [-4.49, 1.37, 26.66], [-3.0, 3.35, 27.54], [-7.64, -0.74, 28.14], [-8.75, -5.46, 28.91], [-1.36, 2.83, 29.52], [-8.9, -1.53, 30.07], [-4.09, 0.39, 31.13], [-2.72, 2.39, 31.43], [-7.44, -2.18, 31.76], [-6.17, -1.29, 7.39], [-8.08, 0.16, 6.85], [-6.29, 1.47, 8.18], [-4.35, -2.36, 8.67], [-2.91, -0.39, 9.01], [-7.26, -4.75, 9.78], [-5.98, -2.8, 10.42], [-1.5, -0.98, 10.91], [-5.98, 1.02, 11.73], [-7.66, 2.93, 12.39], [-2.99, -1.39, 13.04], [-10.47, 0.62, 13.86], [-5.98, -3.79, 14.35], [-4.3, 4.37, 15.01], [-5.98, 0.05, 15.67], [-7.48, 1.88, 16.16], [-5.98, 3.88, 16.98], [-4.67, -0.44, 17.64], [-8.97, 1.48, 18.29], [-4.49, 3.49, 19.11], [-5.98, -0.93, 19.6], [-7.29, 0.99, 20.26], [-5.98, 2.91, 20.92], [-4.49, -1.5, 21.41], [-8.97, 0.51, 22.23], [-7.66, -3.81, 22.89], [-5.98, -1.9, 23.54], [-7.48, 0.11, 24.36], [-5.98, 1.94, 24.85], [-4.3, -2.38, 25.51], [-2.99, -0.46, 26.17], [-7.48, -4.87, 26.66], [-6.19, -2.71, 27.34], [-1.64, -0.91, 28.09], [-5.6, 1.05, 29.1], [-7.43, 2.96, 29.23], [-3.06, -1.42, 29.97], [-10.27, 0.24, 30.97], [-6.04, -3.86, 30.96], [-4.47, 4.0, 31.65], [-9.66, -2.22, 50.75], [-8.84, -3.92, 50.18], [-10.81, 0.79, 50.66], [-3.53, 5.24, 49.7], [-1.35, 1.52, 49.6], [-10.48, -0.93, 49.52], [-7.78, -3.36, 48.82], [-8.88, -0.53, 48.65], [-1.39, -0.08, 48.31], [-1.93, 3.92, 48.2], [-11.41, 0.31, 47.85], [-8.99, 1.56, 47.11], [-7.6, -0.18, 47.12], [-2.14, 1.38, 47.09], [-8.63, -3.7, 46.09], [-7.71, -5.35, 46.1], [-9.32, -0.82, 46.03], [-2.45, 3.66, 45.35], [-11.92, -0.01, 45.05], [-9.29, -2.41, 44.84], [-9.57, 1.39, 44.6], [-7.66, -2.13, 44.06], [-3.45, 4.8, 43.83], [-9.79, -3.85, 43.62], [-10.28, -1.27, 43.32], [-7.88, 0.08, 42.67], [-2.0, 1.51, 42.52], [-1.08, -0.16, 42.53], [-7.54, -5.12, 41.62], [-9.6, -0.53, 41.63], [-8.21, -2.23, 41.48], [-1.32, 2.25, 40.83], [-10.79, -1.42, 40.53], [-8.16, -3.83, 40.32], [-8.44, -0.02, 40.08], [-6.52, -3.54, 39.55], [-2.32, 3.39, 39.31], [-8.66, -5.27, 39.1], [-9.15, -2.69, 38.8], [-2.27, 1.78, 38.13], [-0.87, 0.05, 38.04], [-2.93, 4.65, 38.01], [-9.42, -0.34, 36.94], [-8.51, -1.94, 37.05], [-7.09, -3.75, 36.98], [-9.22, -5.53, 36.3], [-9.8, -2.86, 35.99], [-10.27, 1.06, 35.71], [-7.3, -1.65, 35.52], [-8.5, 1.37, 34.93], [-1.21, 2.05, 34.66], [-10.47, -0.51, 34.36], [-8.21, -4.17, 34.42], [-1.03, 0.42, 33.5], [-3.01, 5.1, 33.55], [-2.02, 3.07, 33.18], [-5.17, 0.9, 50.75], [-4.35, -0.79, 50.18], [-6.32, 3.91, 50.66], [-8.02, 2.12, 49.7], [-5.84, -1.6, 49.6], [-6.0, 2.19, 49.52], [-3.29, -0.24, 48.82], [-4.39, 2.59, 48.65], [-5.88, -3.2, 48.31], [-6.41, 0.8, 48.2], [-6.93, 3.43, 47.85], [-4.51, 4.68, 47.11], [-3.12, 2.94, 47.12], [-6.63, -1.75, 47.09], [-4.15, -0.58, 46.09], [-3.22, -2.23, 46.1], [-4.83, 2.3, 46.03], [-6.94, 0.54, 45.35], [-7.43, 3.11, 45.05], [-4.8, 0.71, 44.84], [-5.08, 4.51, 44.6], [-3.17, 0.99, 44.06], [-7.93, 1.68, 43.83], [-5.3, -0.73, 43.62], [-5.8, 1.85, 43.32], [-3.39, 3.2, 42.67], [-6.49, -1.61, 42.52], [-5.57, -3.28, 42.53], [-3.05, -2.0, 41.62], [-5.12, 2.59, 41.63], [-3.73, 0.89, 41.48], [-5.81, -0.88, 40.83], [-6.3, 1.7, 40.53], [-3.67, -0.71, 40.32], [-3.95, 3.1, 40.08], [-2.04, -0.42, 39.55], [-6.8, 0.27, 39.31], [-4.17, -2.15, 39.1], [-4.67, 0.43, 38.8], [-6.79, -1.34, 38.12], [-5.4, -3.08, 38.08], [-7.43, 1.54, 38.02], [-4.9, 2.82, 37.07], [-3.91, 1.26, 37.14], [-2.61, -0.6, 36.95], [-4.69, -2.45, 36.33], [-5.33, 0.32, 36.17], [-5.65, 4.13, 35.75], [-2.84, 1.56, 35.51], [-3.9, 4.4, 35.0], [-5.56, -1.1, 35.07], [-5.81, 2.54, 34.54], [-3.74, -1.27, 34.39], [-7.7, 2.24, 32.26], [-7.07, 1.48, 33.78], [-6.17, -0.14, 33.51]], "relaxed_positions_A": [[-3.18, 4.95, 7.39], [-2.1, 0.16, 6.85], [-9.28, -4.78, 8.18], [-10.33, -2.36, 8.67], [-8.89, -0.39, 9.01], [-4.27, 1.49, 9.78], [-2.99, 3.44, 10.42], [-7.48, -0.98, 10.91], [-8.97, -5.23, 11.73], [-1.68, 2.93, 12.39], [-8.97, -1.39, 13.04], [-4.49, 0.62, 13.86], [-2.99, 2.45, 14.35], [-7.29, -1.87, 15.01], [-8.97, -6.2, 15.67], [-1.5, 1.88, 16.16], [-8.97, -2.36, 16.98], [-10.65, -0.44, 17.64], [-2.99, 1.48, 18.29], [-7.48, -2.76, 19.11], [-2.99, 5.32, 19.6], [-1.31, 0.99, 20.26], [-8.97, -3.33, 20.92], [-10.47, -1.5, 21.41], [-2.99, 0.51, 22.23], [-4.67, 2.43, 22.89], [-2.99, 4.34, 23.54], [-1.5, 0.11, 24.36], [-8.97, -4.3, 24.85], [-10.28, -2.38, 25.51], [-8.97, -0.46, 26.17], [-4.49, 1.37, 26.66], [-2.99, 3.38, 27.51], [-7.71, -0.85, 28.18], [-8.66, -5.6, 28.92], [-1.32, 2.75, 29.43], [-8.93, -1.57, 30.15], [-4.29, 0.26, 31.03], [-3.13, 2.29, 30.81], [-7.49, -2.25, 31.85], [-6.17, -1.29, 7.39], [-8.08, 0.16, 6.85], [-6.29, 1.47, 8.18], [-4.35, -2.36, 8.67], [-2.91, -0.39, 9.01], [-7.26, -4.75, 9.78], [-5.98, -2.8, 10.42], [-1.5, -0.98, 10.91], [-5.98, 1.02, 11.73], [-7.66, 2.93, 12.39], [-2.99, -1.39, 13.04], [-10.47, 0.62, 13.86], [-5.98, -3.79, 14.35], [-4.3, 4.37, 15.01], [-5.98, 0.05, 15.67], [-7.48, 1.88, 16.16], [-5.98, 3.88, 16.98], [-4.67, -0.44, 17.64], [-8.97, 1.48, 18.29], [-4.49, 3.49, 19.11], [-5.98, -0.93, 19.6], [-7.29, 0.99, 20.26], [-5.98, 2.91, 20.92], [-4.49, -1.5, 21.41], [-8.97, 0.51, 22.23], [-7.66, -3.81, 22.89], [-5.98, -1.9, 23.54], [-7.48, 0.11, 24.36], [-5.98, 1.94, 24.85], [-4.3, -2.38, 25.51], [-2.99, -0.46, 26.17], [-7.48, -4.87, 26.66], [-6.15, -2.73, 27.36], [-1.68, -0.95, 28.13], [-5.75, 0.85, 28.96], [-7.45, 2.87, 29.29], [-3.07, -1.53, 30.0], [-10.3, 0.2, 31.07], [-6.04, -3.89, 31.06], [-4.47, 3.98, 31.75], [-9.59, -2.14, 50.89], [-8.76, -3.83, 50.32], [-10.73, 0.88, 50.8], [-3.46, 5.33, 49.84], [-1.28, 1.61, 49.73], [-10.41, -0.84, 49.66], [-7.7, -3.27, 48.96], [-8.8, -0.44, 48.79], [-1.32, 0.01, 48.45], [-1.85, 4.01, 48.34], [-11.34, 0.4, 47.98], [-8.92, 1.65, 47.25], [-7.53, -0.09, 47.26], [-2.07, 1.46, 47.22], [-8.56, -3.61, 46.23], [-7.64, -5.26, 46.24], [-9.25, -0.73, 46.17], [-2.38, 3.75, 45.48], [-11.85, 0.08, 45.19], [-9.22, -2.33, 44.98], [-9.5, 1.48, 44.74], [-7.58, -2.04, 44.2], [-3.37, 4.89, 43.97], [-9.72, -3.77, 43.76], [-10.21, -1.19, 43.46], [-7.81, 0.17, 42.81], [-1.93, 1.6, 42.66], [-1.01, -0.07, 42.67], [-7.46, -5.03, 41.76], [-9.53, -0.45, 41.77], [-8.14, -2.14, 41.61], [-1.25, 2.33, 40.97], [-10.72, -1.33, 40.67], [-8.09, -3.74, 40.46], [-8.37, 0.07, 40.22], [-6.45, -3.46, 39.68], [-2.24, 3.47, 39.45], [-8.59, -5.18, 39.24], [-9.08, -2.6, 38.94], [-2.19, 1.87, 38.28], [-0.8, 0.13, 38.16], [-2.86, 4.73, 38.15], [-9.35, -0.24, 37.09], [-8.45, -1.86, 37.18], [-7.01, -3.65, 37.14], [-9.1, -5.47, 36.47], [-9.69, -2.82, 36.16], [-10.19, 1.15, 35.87], [-7.21, -1.55, 35.68], [-8.41, 1.48, 35.09], [-1.12, 2.14, 34.71], [-10.38, -0.37, 34.51], [-8.12, -4.07, 34.57], [-0.9, 0.51, 33.59], [-2.84, 5.16, 33.68], [-1.87, 3.35, 33.49], [-5.1, 0.98, 50.89], [-4.28, -0.71, 50.32], [-6.25, 4.0, 50.8], [-7.95, 2.21, 49.84], [-5.77, -1.51, 49.73], [-5.92, 2.28, 49.66], [-3.22, -0.15, 48.96], [-4.32, 2.68, 48.79], [-5.8, -3.11, 48.45], [-6.34, 0.89, 48.34], [-6.85, 3.52, 47.98], [-4.43, 4.77, 47.25], [-3.04, 3.03, 47.26], [-6.55, -1.66, 47.22], [-4.08, -0.49, 46.23], [-3.15, -2.14, 46.24], [-4.76, 2.39, 46.17], [-6.87, 0.62, 45.48], [-7.36, 3.2, 45.19], [-4.73, 0.79, 44.98], [-5.01, 4.6, 44.74], [-3.1, 1.08, 44.2], [-7.86, 1.77, 43.97], [-5.23, -0.65, 43.76], [-5.73, 1.93, 43.46], [-3.32, 3.29, 42.81], [-6.42, -1.53, 42.66], [-5.49, -3.19, 42.67], [-2.98, -1.91, 41.76], [-5.04, 2.67, 41.77], [-3.65, 0.98, 41.61], [-5.74, -0.79, 40.97], [-6.23, 1.79, 40.67], [-3.6, -0.62, 40.46], [-3.88, 3.19, 40.22], [-1.97, -0.34, 39.68], [-6.73, 0.35, 39.45], [-4.1, -2.06, 39.24], [-4.59, 0.52, 38.94], [-6.7, -1.25, 38.28], [-5.33, -2.98, 38.2], [-7.36, 1.63, 38.16], [-4.82, 2.9, 37.18], [-3.82, 1.34, 37.24], [-2.53, -0.51, 37.09], [-4.61, -2.34, 36.47], [-5.25, 0.41, 36.27], [-5.56, 4.22, 35.86], [-2.75, 1.66, 35.65], [-3.85, 4.53, 35.11], [-5.48, -1.01, 35.17], [-5.77, 2.64, 34.66], [-3.66, -1.16, 34.51], [-7.71, 2.26, 32.38], [-7.02, 1.56, 33.9], [-6.14, -0.07, 33.62]], "largest_force_eV_per_A": 0.057}, "notes_on_the_results": {"warnings": ["The joined cell has rearranged, moving an atom of O in Ta₂O₅ by 2.1 Å, and another search could end elsewhere.", "The crystals have begun to react or mix, and the values include that. These atoms have lost at least half of their shortest bonds to their own crystal, and are bonded to the other: 1 O of Ta₂O₅ (from Ta to Ga)."]}, "run_times": ["structure search with the learned potential PET-MAD and D3 (192 atoms): 573 s on 16 vCPUs (AMD EPYC).", "r²SCAN+rVV10 potentials and edges of a bulk crystal in our DFT code, 2 runs (8 to 14 atoms): 7 to 9 s each on 16 vCPUs (Intel Xeon).", "HSE06 band edges of a bulk crystal in our DFT code, 2 runs (8 to 14 atoms): 10 to 15 s each on 16 vCPUs (AMD EPYC).", "r²SCAN+rVV10 relaxation of a slab in our DFT code, 5 runs (80 to 192 atoms): 46 to 1,149 s each on 16 vCPUs (AMD EPYC, Intel Xeon).", "r²SCAN+rVV10 single point of a slab in our DFT code, 5 runs (80 to 192 atoms): 48 to 340 s each on 16 vCPUs (AMD EPYC)."]}